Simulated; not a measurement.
{"property": "local vibrational modes of a defect", "host": "β-Si₃N₄", "formula": "Si3N4", "defect": "C on a site of Si paired with Mg on a site of Si", "symbol": "C_Si–Mg_Si", "charge": "-2", "space_group_of_the_host": "P6_3/m", "series": ["Local modes of C on a site of Si paired with another defect, in β-Si₃N₄", "Local modes of C_Si–Mg_Si in β-Si₃N₄, by charge", "Local modes of C_Si–Mg_Si(-2) across hosts"], "method": "Every value is calculated by DFT, and not measured, in the plane-wave PAW program VASP 6.6.1, and is in the meta-GGA r²SCAN unless it's under another method's name. The cell has 84 sites, on the lattice of r²SCAN in our DFT code, with one mean-value k-point, a cutoff of 500 eV and the PAW files C_GW_new, Mg, N_GW_new and Si. Its charge has a uniform background, and its forces no correction for that. Each run began with a rough one in PBEsol, from neutral atoms, whose mismatch in charge can set off a BRMIX warning there. The form and spin that it starts from were the lowest at this charge in HSE06, in a search of many sites, shapes and spins in our DFT code, on an earlier build, in which this charge is stable for some Fermi levels. That leaves out states whose carrier spreads into the host's bands. Such a search misses a lower form in about 4% of cases. r²SCAN relaxed that start, and moved the light atom (C#1) by ±0.02 Å along three axes. The other force constants began as the perfect supercell's in r²SCAN, with guessed springs for new bonds. Those that a local mode needs were then calculated, by further moves along it, until at least 95% of it lay along calculated moves. That analysis is by our own code. To compare methods, the screened hybrid HSE06 and the GGAs PBEsol and RPBE were each set to relax the defect in that cell, and to move it there along the highest of those modes, up to three (only the highest of a degenerate set), allowing for a small change in their shape. All keep that one lattice. Each method's own would change its values. There is no dispersion term, spin–orbit coupling, temperature or zero-point expansion of the lattice.", "lab_check": "For modes of heavier atoms, r²SCAN passed a check against 45 measured lines in semiconductors, with none in an oxide. It found no mode for one. Its harmonic values of the rest were 2.0% off on average and 9% at worst, and its changes between defects in one host were 8% off, with the right sign in 269 of the 270 that were over 3%. HSE06 was about 2% off, and PBEsol and RPBE 3 to 4% too low. Over both H and heavier atoms, 45 isotope shifts were 4.6% off. Most of the measured lines were read in abstracts, reviews and tables, and no mode in a gap of the host's bands was among them.", "known_error": "In 95 defects in oxides, nitrides and other crystals with wide gaps, a cell of about twice this size changed local modes by 0.5% on average and 2.6% at most, but for one that relaxed otherwise. A 2×2×2 k-mesh changed those of about 120 defects by 0.2% on average and 3% at most. Harder PAW files at 950 eV changed 115 defects' modes by 0.5% on average and 7% at most. Moving every atom changed three defects' by at most 0.2%. A mode near a band's edge can count as local in one cell and not in another, and one can be missed if it's weakly localised, above all in a gap, or if it lies mostly on a displaced neighbour. Under 1,000 cm⁻¹ HSE06's values, which come from its forces, are now and then rough. ", "definitions": "A local mode here lies outside the perfect crystal's phonon bands (over 1% above their top, or in a gap and 2.5% clear of them), and has at least 30% of its kinetic energy on the light atoms and their neighbours. The defect's other atoms may have modes of their own, which are given apart, and only where they were calculated and lie over 2% above the bands. The point group is that of the atoms within about 3 Å of the defect, to 0.05 Å. Modes that it makes degenerate are given as one, at their mean, since the cell's shape and its k-points can split them, and can lower the point group too. Wavenumbers are harmonic unless they're called anharmonic, and are for each element's commonest isotope. Whether a mode shows in infrared absorption or Raman scattering isn't calculated. A light atom's force constants and own wavenumbers are with every other atom held, along its three principal axes, and aren't lines of a spectrum. Its quartiles are those of the wavenumbers among which its kinetic energy along that axis is shared once all atoms move. Inside the host's bands these are rough, since they rest mostly on the perfect crystal's force constants, and are no sharp lines. A small v is a vacancy.", "notes": ["The partly guessed force constants suggest a further mode above the host's bands, on the defect's other atoms. It wasn't calculated, and may be false."], "structure_in_r²SCAN": {"shape": "One C lies 0.71 Å from a 4-fold site of Si, with 3 N at 1.32 to 1.42 Å. One Mg lies on a 4-fold site of Si, with 4 N at 1.94 to 2.02 Å. Those two atoms are 2.94 Å apart.", "point_group": "C1", "atoms_Å": {"C#1": "0.000 0.000 0.000", "N#2": "0.263 0.664 -1.113", "N#3": "-0.797 -1.162 -0.037", "N#4": "0.347 0.550 1.258", "Mg#5": "0.681 -0.292 -2.843", "N#6": "2.179 -1.507 -3.029", "N#7": "-0.868 -1.453 -2.980", "N#8": "0.619 0.714 -4.559", "Si#9": "0.357 2.354 -1.426", "Si#10": "-1.600 -1.824 1.392"}, "largest_force_left_eV/Å": 0.004}, "electrons_in_r²SCAN": {"net_spin_μB": 0, "least_gap_within_one_spin_at_the_k_point_eV": 3.03, "energies_of_other_net_spins_above_it_unrelaxed_eV": {"2 μB": 3.38}}, "top_of_the_host's_phonon_bands_in_r²SCAN": "1121 cm⁻¹, from the force constants of a perfect cell of 168 sites. Those lack the long-range field of the longest longitudinal optical waves, which may lie higher, or in a gap. Without that field a gap among the optical bands can also close, and a mode in it then isn't listed.", "local_modes": [{"r²SCAN_wavenumber_cm⁻¹": 1424, "degeneracy": 1, "lies": "27% above the host's phonon bands", "motion": "It mainly stretches N#2–C#1.", "shares_of_its_kinetic_energy": {"C#1": 0.58, "N#2": 0.36}, "moves_for_a_longest_of_1": {"C#1": "-0.23 -0.53 0.82", "N#2": "0.14 0.43 -0.57", "N#3": "0.03 0.04 -0.09", "N#4": "0.01 0.09 -0.08"}, "changes_of_bonds_with_those_moves": {"C#1–N#2": 1.72, "C#1–N#3": -0.59, "C#1–N#4": -0.5}, "direction_of_C#1's_move": "35° from the c axis", "isotopes_in_r²SCAN": [{"change": "¹³C in place of ¹²C at C#1", "wavenumber_cm⁻¹": 1392, "shift_cm⁻¹": -32.0}, {"change": "¹⁵N in place of ¹⁴N at N#2", "wavenumber_cm⁻¹": 1408, "shift_cm⁻¹": -16.6}], "by_method_cm⁻¹": {"r²SCAN": 1424, "HSE06": 1456, "PBEsol": 1424, "RPBE": 1420}, "methods'_range_as_%_of_their_mean": 2.5}, {"r²SCAN_wavenumber_cm⁻¹": 1197, "degeneracy": 1, "lies": "7% above the host's phonon bands", "shares_of_its_kinetic_energy": {"C#1": 0.24, "N#8": 0.16, "N#6": 0.13, "N#3": 0.07, "N#7": 0.06, "N#4": 0.04}, "moves_for_a_longest_of_1": {"C#1": "0.43 0.75 0.51", "N#2": "-0.02 -0.09 -0.14", "N#3": "-0.31 -0.37 -0.08", "N#4": "-0.10 -0.26 -0.26", "N#6": "0.41 0.55 0.01", "N#7": "-0.06 -0.01 0.46", "N#8": "-0.03 0.68 0.31", "Si#9": "-0.03 0.00 0.07", "Si#10": "0.02 0.05 0.07"}, "changes_of_bonds_with_those_moves": {"C#1–N#3": 1.35, "C#1–N#4": -1.2}, "direction_of_C#1's_move": "60° from the c axis", "isotopes_in_r²SCAN": [{"change": "¹³C in place of ¹²C at C#1", "wavenumber_cm⁻¹": 1190, "shift_cm⁻¹": -6.9}], "by_method_cm⁻¹": {"r²SCAN": 1197, "HSE06": 1219, "PBEsol": 1186, "RPBE": 1187}, "methods'_range_as_%_of_their_mean": 2.8}, {"r²SCAN_wavenumber_cm⁻¹": 780, "degeneracy": 1, "lies": "in the gap between the host's phonon bands, from 735 to 854 cm⁻¹", "motion": "It's mostly a motion of other atoms, with under a tenth of its kinetic energy on C#1.", "shares_of_its_kinetic_energy": {"N#2": 0.35, "N#3": 0.21, "Si#9": 0.17, "Si#10": 0.1, "C#1": 0.04}, "moves_for_a_longest_of_1": {"C#1": "-0.22 -0.25 0.17", "N#2": "0.16 -0.96 -0.23", "N#3": "-0.32 -0.21 0.68", "N#4": "0.06 0.11 0.04", "Mg#5": "-0.04 0.05 0.08", "N#7": "0.05 0.05 -0.01", "N#8": "0.02 -0.02 0.04", "Si#9": "-0.04 0.49 -0.05", "Si#10": "0.20 0.12 -0.30"}, "isotopes_in_r²SCAN": [{"change": "¹³C in place of ¹²C at C#1", "wavenumber_cm⁻¹": 779, "shift_cm⁻¹": -1.4}], "by_method_cm⁻¹": {"r²SCAN": 780, "HSE06": 781, "PBEsol": 776, "RPBE": 782}, "methods'_range_as_%_of_their_mean": 0.7}], "modes_above_the_bands_on_the_defect's_other_atoms": [{"r²SCAN_wavenumber_cm⁻¹": 1217, "atom_with_the_largest_share": "N (50%), 2.5 Å from the nearest light atom, with Si at 1.63 Å and Si at 1.63 Å"}, {"r²SCAN_wavenumber_cm⁻¹": 1177, "atom_with_the_largest_share": "N (39%), 4.7 Å from the nearest light atom, with Si at 1.65 Å, Si at 1.66 Å and Mg at 1.99 Å"}], "light_atoms_in_r²SCAN": [{"atom": "C#1", "neighbours_Å": {"N#2": 1.322, "N#3": 1.41, "N#4": 1.417}, "principal_axes": [{"axis": "-0.23 -0.56 0.79", "force_constant_eV/Å²": 61.9, "own_wavenumber_cm⁻¹": 1184, "quartiles_cm⁻¹": [710, 1420, 1420]}, {"axis": "0.40 0.69 0.60", "force_constant_eV/Å²": 44.9, "own_wavenumber_cm⁻¹": 1008, "quartiles_cm⁻¹": [710, 1180, 1200]}, {"axis": "0.89 -0.46 -0.06", "force_constant_eV/Å²": 15.0, "own_wavenumber_cm⁻¹": 582, "quartiles_cm⁻¹": [390, 630, 660]}]}], "bonds_by_method_Å": {"C#1–N#2": {"r²SCAN": 1.322, "HSE06": 1.318, "PBEsol": 1.325, "RPBE": 1.327}}, "host_crystal": {"primitive_cell_Å": ["0.0000 0.0000 -2.9061", "3.8027 -6.5865 0.0000", "-7.6055 0.0000 0.0000"], "supercell_matrices": {"84 sites": [[2, 1, 0], [2, -1, -1], [-2, 0, -1]]}}, "run_times": ["r²SCAN relaxation, force constants and local modes, in VASP, in the small cell (84 atoms): 6,386 s on 16 vCPUs (Intel Xeon).", "HSE06 relaxation and displacements, in VASP, in the small cell (84 atoms): 1,413 s on 16 vCPUs (AMD EPYC).", "PBEsol relaxation and displacements, in VASP, in the small cell (84 atoms): 234 s on 16 vCPUs (AMD EPYC).", "RPBE relaxation and displacements, in VASP, in the small cell (84 atoms): 318 s on 16 vCPUs (AMD EPYC).", "r²SCAN single point at another spin, in VASP, in the small cell (84 atoms): 104 s on 16 vCPUs (Intel Xeon)."]}